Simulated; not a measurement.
{"material": "amorphous Ge₃₇Se₆₃", "family": "chalcogenide glasses", "design": {"Ge": 37, "As": 0, "Sb": 0, "Si": 0, "Ga": 0, "chalcogens": {"Se": 100}}, "nominal_atomic_percent": {"Ge": 37, "Se": 63.0}, "method": "One small cell of this glass, which a learned potential quenched from the melt. r²SCAN-D3 in the DFT code relaxed the atoms without spin, in a cell whose volume the potential had set, and HSE06 was run on the result. A gap lies between a cell's highest filled and lowest empty levels at Γ. The gap without tail states leaves about four orbitals per hundred atoms out of each band. The formation energy is from the elements' crystals, with no correction. The quench is many orders of magnitude faster than any real melt's, and the glass has no hydrogen or pores, so a deposited film may be denser or lighter. This composition may crystallise or unmix when it is really melted. In tests r²SCAN-D3 lowered the potential's resting cells by 20 to 75 meV/atom, so the potential's structures are approximate.", "check_against_measurements": "None of these values has been checked against measurements.", "atoms_in_the_cell": {"Ge": 30, "Se": 51}, "shows_crystalline_order": false, "formation_energy_ev_per_atom": -0.186, "r2scan_gap_ev": 1.015, "r2scan_gap_without_tail_states_ev": 1.663, "hse06_gap_ev": 1.439, "hse06_gap_without_tail_states_ev": 2.191, "relaxation": {"converged": true, "steps": 22, "energy_change_ev": -2.009, "largest_force_left_ev_per_angstrom": 0.059}, "structure_from_the_learned_potential": {"cubic_cell_side_angstrom": 13.484, "positions_angstrom": {"Ge": [[11.658, 4.355, 13.232], [7.342, 5.088, 10.473], [8.378, 10.228, 12.857], [8.899, 0.637, 5.782], [12.109, 9.872, 5.631], [0.054, 0.094, 8.574], [9.301, 2.092, 12.092], [11.389, 3.189, 5.779], [10.572, 6.224, 5.424], [12.161, 13.251, 5.079], [0.485, 7.053, 4.845], [1.039, 5.162, 0.92], [2.85, 10.953, 12.054], [7.672, 0.6, 1.501], [9.9, 6.329, 12.22], [1.434, 9.011, 1.2], [5.052, 13.324, 3.875], [5.133, 10.885, 9.289], [6.235, 12.795, 6.766], [2.064, 2.392, 8.235], [12.379, 9.065, 12.142], [4.691, 8.178, 7.906], [0.362, 12.342, 10.765], [3.944, 6.968, 2.116], [5.711, 2.984, 13.339], [7.378, 8.288, 2.153], [3.618, 2.607, 2.186], [4.242, 4.593, 8.659], [10.774, 12.445, 12.28], [7.149, 7.559, 5.144]], "Se": [[4.737, 11.557, 5.426], [13.244, 1.912, 4.999], [5.795, 12.536, 1.787], [3.21, 10.056, 8.168], [5.971, 3.161, 2.228], [7.045, 1.205, 12.391], [0.583, 8.767, 6.564], [2.175, 4.388, 2.901], [12.183, 5.19, 6.869], [10.048, 4.261, 4.141], [10.474, 2.396, 0.627], [13.243, 11.459, 4.024], [0.46, 3.605, 12.734], [11.762, 12.544, 7.367], [9.897, 2.148, 7.312], [5.392, 8.729, 1.005], [5.052, 10.237, 11.576], [13.291, 2.439, 8.978], [10.157, 0.468, 10.589], [8.473, 12.054, 6.865], [2.556, 11.073, 0.9], [7.632, 9.639, 4.094], [2.11, 0.186, 7.359], [12.348, 5.693, 1.647], [2.6, 13.107, 11.141], [9.342, 8.393, 0.772], [8.263, 7.264, 10.586], [12.08, 6.929, 11.21], [8.812, 7.114, 6.782], [3.88, 6.736, 9.629], [2.842, 4.09, 6.771], [2.928, 0.872, 3.634], [10.499, 10.305, 11.175], [0.89, 9.847, 10.907], [12.579, 9.313, 0.997], [7.357, 6.17, 3.222], [5.571, 13.188, 8.988], [3.509, 2.828, 10.072], [9.477, 3.948, 10.601], [6.714, 9.361, 8.355], [3.487, 2.146, 13.364], [2.296, 7.06, 13.442], [5.806, 5.1, 12.309], [4.846, 7.196, 5.763], [12.95, 12.986, 12.912], [2.226, 8.514, 3.389], [9.455, 12.08, 0.755], [6.576, 4.434, 8.302], [6.522, 1.338, 5.367], [10.14, 0.213, 3.84], [11.563, 7.911, 3.982]]}}, "structure_relaxed_by_dft": {"cubic_cell_side_angstrom": 13.484, "positions_angstrom": {"Ge": [[12.149, 4.49, 12.618], [7.237, 5.063, 10.399], [8.528, 10.32, 12.51], [8.926, 0.444, 5.856], [12.096, 9.834, 5.855], [13.412, 0.368, 8.696], [9.187, 2.122, 11.951], [11.251, 3.218, 5.709], [10.621, 6.253, 5.37], [12.219, 13.208, 5.148], [0.526, 6.987, 5.0], [1.126, 5.114, 0.913], [2.695, 10.762, 12.024], [8.027, 0.716, 1.391], [9.321, 6.375, 12.627], [1.474, 9.083, 1.449], [5.241, 13.094, 3.759], [4.951, 10.918, 9.354], [6.184, 12.615, 6.793], [2.012, 2.553, 8.137], [12.573, 8.948, 12.269], [4.67, 8.292, 7.814], [0.092, 12.244, 10.639], [3.99, 7.15, 2.522], [5.59, 2.764, 13.293], [7.384, 8.412, 2.158], [3.649, 2.49, 2.179], [4.248, 4.686, 8.535], [10.899, 12.704, 12.363], [7.384, 7.703, 5.13]], "Se": [[4.661, 11.47, 5.393], [13.093, 1.939, 4.914], [6.122, 12.377, 1.795], [3.114, 10.092, 8.082], [5.939, 3.2, 2.122], [7.005, 1.072, 12.4], [0.409, 8.475, 6.901], [2.138, 4.171, 2.878], [12.073, 5.118, 6.897], [9.96, 4.366, 4.072], [10.115, 2.472, 0.507], [13.439, 11.434, 4.28], [1.112, 4.107, 12.327], [11.761, 12.612, 7.414], [9.714, 2.195, 7.221], [5.344, 8.768, 1.135], [4.964, 10.158, 11.599], [13.263, 2.787, 8.911], [9.879, 0.343, 10.536], [8.437, 11.91, 6.996], [2.511, 11.11, 0.852], [7.901, 9.756, 4.06], [1.943, 0.346, 7.356], [12.389, 5.368, 1.459], [2.466, 12.751, 10.846], [9.28, 8.569, 0.652], [7.894, 7.279, 10.783], [11.599, 6.948, 11.459], [8.931, 7.142, 6.807], [3.782, 6.809, 9.453], [2.931, 4.173, 6.625], [3.225, 0.858, 3.817], [10.861, 10.478, 11.289], [1.166, 9.088, 11.116], [12.624, 9.308, 1.11], [7.461, 6.288, 3.215], [5.456, 13.203, 8.954], [3.499, 2.963, 9.955], [9.343, 3.968, 10.482], [6.646, 9.508, 8.372], [3.478, 1.718, 13.44], [2.484, 7.157, 0.371], [5.75, 4.885, 12.272], [5.068, 7.253, 5.71], [13.006, 0.034, 12.711], [2.186, 8.758, 3.664], [9.443, 12.12, 0.671], [6.572, 4.441, 8.216], [6.586, 1.114, 5.37], [10.105, 13.457, 3.917], [11.714, 7.865, 4.012]]}}, "run_times": ["a learned potential's quench at 0.5 K/ps in LAMMPS, 4 melts to a run, 4 runs (400 atoms): 7,425 to 7,541 s each on 4 vCPUs (AMD EPYC).", "a learned potential's quench of 6 small cells in LAMMPS (81 atoms): 275 s on 4 vCPUs (Intel Xeon).", "r²SCAN-D3 relaxation, 6 runs (81 atoms): 358 to 1,058 s each on 16 vCPUs (Intel Xeon).", "r²SCAN-D3 single point, 6 runs (81 atoms): 15 to 117 s each on 16 vCPUs (Intel Xeon).", "HSE06 single point, 6 runs (81 atoms): 202 to 985 s each on 16 vCPUs (Intel Xeon)."]}